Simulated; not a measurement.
{"formula": "SrCa19", "space_group": "P4/mmm", "property": "orbital make-up of the electronic states", "method": {"name": "r²SCAN, with Löwdin's projections of the states", "program": "our DFT code", "known_error": "In our tests on 61 crystals, our DFT code and VASP agreed within 0.05 eV on a centre and 1 point on a share nine times in ten, but another choice of orbitals often changes a share by 10 to 60% of itself, and typically moves a centre by 0.1 eV, or by 0.3 for an early metal's d and 0.7 for a metal's p."}, "notes": ["Our DFT code projects the states on free atoms' orbitals, made orthogonal by Löwdin's method, and our own script averages over energy, so counts and shares are approximate.", "Densities of states are of both spins, and are converged to about 5%, except beside narrow peaks and in dips. Those at the Fermi level are averaged over about 0.1 eV, so beside a steep edge they take in its tail.", "The rest of the states lies in shells that aren't named, such as most elements' outer s, or in no orbital, as between the atoms. Most metals' empty p shells aren't projected on, so their neighbours' counts and shares take in part of that weight.", "The empty d shells of Sr and Ca are projected on for the shares, and not for the counts.", "The d shells of Sr and Ca are wide enough to take in part of the neighbours' states, so their weight at the Fermi level can be too high."], "values": {"states_at_the_fermi_level_per_eV_per_atom": 1.24, "mean_states_per_eV_per_atom_in_ranges_from_the_fermi_level": {"−1.5 to 0 eV": 0.8, "−0.3 to 0 eV": 1.17, "0 to 0.3 eV": 0.97, "0 to 1.5 eV": 1.63}, "shares_at_the_fermi_level_percent": {"Ca 3d": 67, "Sr 4d": 5, "the rest": 28}, "states_at_the_fermi_level_per_eV_per_atom_of_its_element": {"Sr 4d": 1.3, "Ca 3d": 0.87}}, "structure": {"cell": {"a": 5.591, "c": 28.009}, "sites": [["Sr", "1a", 0, 0, 0], ["Ca", "1c", 0.5, 0.5, 0], ["Ca", "2e", 0, 0.5, 0.5], ["Ca", "2g", 0, 0, 0.2031], ["Ca", "2g", 0, 0, 0.4011], ["Ca", "2h", 0.5, 0.5, 0.2035], ["Ca", "2h", 0.5, 0.5, 0.401], ["Ca", "4i", 0, 0.5, 0.1043], ["Ca", "4i", 0, 0.5, 0.3022]], "relaxed_in": "r²SCAN", "starting_structure": "a guess, made by putting other elements into another crystal's structure, and relaxing or resizing it with learned potentials"}, "ground_state": {"method": "r²SCAN", "program": "our DFT code", "energy_above_hull_meV_per_atom": 3, "magnetic_order": "none"}, "notes_on_the_results": {"notes": ["This analysis names no shell of its elements.", "Within 1.5 eV of the Fermi level the density of states, per eV and atom and averaged over about 0.1 eV, is highest (2.58) at +0.80 eV. Within 1.5 eV of the Fermi level it is lowest (0.49) at the lower end of that range."]}, "run_times": {"this_property": ["Our DFT code, r²SCAN single point with density of states (20 atoms, 147 k-points, 432-point k-mesh for the density of states): 68 s on 16 vCPUs (AMD EPYC)."]}}